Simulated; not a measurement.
{"formula": "Y2PtSi3", "space_group": "Imm2", "property": "Bader charges", "method": {"name": "r²SCAN, with Bader's analysis of the density", "program": "our DFT code", "known_error": "In our tests on over 100 crystals, our DFT code's and VASP's mean charges of an element differed by 0.01 e in the median, and by about 0.3 e at most, in perchlorates, where our DFT code's match a calculation with all the electrons."}, "notes": ["Sites are numbered by element in the order of the structure's list, and are given only where an element's atoms differ by 0.05 e or more.", "A Bader charge is not an oxidation state: in a salt it's usually smaller, and in an alloy it also counts how the atoms share the space.", "Our own script averages the atoms' charges, and gives any maximum of the density on a bond between two like atoms of a non-metal or metalloid to those atoms.", "Electrons between the atoms, as in an electride, count as an atom's unless the density has a maximum there.", "The values leave out spin–orbit coupling."], "values": {"mean_charges_e": {"Y": 1.74, "Pt": -2.17, "Si": -0.44}, "charges_of_unlike_sites_e": {"Y1": 1.78, "Y2": 1.7, "Si1": -0.41, "Si2": 0.13, "Si3": -1.03}, "mean_basin_volumes_Å3": {"Y": 15.3, "Pt": 27.6, "Si": 19.5}}, "structure": {"cell": {"a": 4.004, "b": 4.12, "c": 14.15}, "sites": [["Y", "2a", 0, 0, 0], ["Y", "2b", 0, 0.5, 0.2563], ["Pt", "2a", 0, 0, 0.5869], ["Si", "2a", 0, 0, 0.4225], ["Si", "2b", 0, 0.5, 0.6688], ["Si", "2b", 0, 0.5, 0.8332]], "relaxed_in": "r²SCAN", "starting_structure": "a guess, made by putting other elements into another crystal's structure, and relaxing or resizing it with learned potentials"}, "ground_state": {"method": "r²SCAN", "program": "our DFT code", "energy_above_hull_meV_per_atom": 63, "magnetic_order": "none"}, "notes_on_the_results": {"notes": ["The remaining notes are on the crystal's structure and ground state.", "The crystal lies 63 meV per atom above another structure of this formula, one built by analogy with a form of Y₂PdSi₃, in space group P6/mmm."]}, "run_times": {"this_property": ["Our DFT code, r²SCAN single point with Bader charges (6 atoms, 768 k-points): 24 s on 4 vCPUs (Intel Xeon)."]}}